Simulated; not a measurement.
{"reaction": "Ir(CH2CHCH2)(CO)2 + SiH2Cl2 → Ir(CH2CHCH2)(SiH2Cl)Cl(CO)2", "what": "Oxidative addition in the gas: the metal inserts into the Si–Cl bond of SiH2Cl2.", "abbreviations": {"CH2CHCH2": "allyl"}, "about": "One reaction of two uncharged molecules in the gas. The first is a precursor for atomic layer or chemical vapour deposition, a fragment of one or the product of its earlier exchanges, and the other a co-reactant, etchant, by-product or radical that it may meet. Such reactions run where doses overlap, and are only analogues of those on a surface. The reaction was listed by rule, so the same pair may react faster in another way, and its molecules may never have been made. Each is taken as a monomer, though some, such as BH3 and many of Al's, dimerise. Formulas show which atoms are joined, and no multiple bonds.", "method": {"program": "PySCF 2.15.1, in Gaussian basis sets with density fitting. Elements beyond Kr have scalar-relativistic core potentials, and lighter ones no relativity.", "search": "The learned potential OrbMol-v2 searched each molecule's shapes, conformers and spins. It sought the path from random guesses with the bonds half made, and by drawing the free molecules together, and followed each saddle down on both sides. Isomers of one complex are taken to interconvert freely.", "structures": "The lowest few forms of each molecule and the lowest path's saddles were relaxed in ωB97X-D3(BJ), in def2-TZVP with def2-SVP on C and H. So were that path's intermediates, and the reactants' complex and the deepest one where the potential binds them by over 34 kJ/mol, in one whole spin. That functional also gave the harmonic vibrations (by finite differences), the dipoles, the Mayer bond orders and the Hirshfeld charges, whose free atoms are spherical, spin-restricted Hartree–Fock ones.", "energies": "Single points on those structures in def2-TZVPD, with no counterpoise correction. ωB97M-V is the main method, and each molecule has the spin that is lowest in it. Open shells are unrestricted, and so is a singlet saddle, pair's complex or molecule with a partly filled d shell, where ωB97X-D3(BJ) finds that lower. Those states were tested for stability only in that functional, from which the others start. The d⁰ molecules of Cr, Ru and Os were tested too, unless a doubt says otherwise, but are taken as open shells only where all four functionals prefer that by 8 kJ/mol or more, since exact exchange favours it. Other singlet molecules are restricted and untested. r²SCAN has no exact exchange, and usually puts barriers too low. Spin–orbit coupling is left out, but for the levels of free O, OH and halogen atoms, which are from separate first-order PBE0 runs in our DFT code.", "thermal_terms": "Ideal gases at 1 bar, of rigid rotors with unscaled harmonic vibrations, each in one conformer. The entropy of modes under about 100 cm⁻¹ is damped by Grimme's formula. All the methods share these terms.", "rates": "Transition-state theory from the free reactants over each saddle, with Eckart's tunnelling. That is in series with their meeting, as hard spheres 5 Å across, and with the products' parting, by detailed balance with such a meeting (or for a single product, with its falling apart at kT/h). They're forward rates, in the limit of high pressure, with any complex in a steady state. An error of 10 kJ/mol changes one eightfold at 300 °C. The shared entropies' error can be tenfold too, and isn't in the spread."}, "known_errors": ["Against measurements on small molecules, ωB97M-V missed three of our five marks. Its reaction enthalpies are off by 7 kJ/mol on average (8%) in 27 cases with no transition metal, which passed, and by 20 (24%) in 14 with one, which missed. Its 16 rates of abstraction are off threefold on average, which passed. Its 12 other rates are off twentyfold, and their changes between like cases by 106%, which missed. The worst are its only two of transition metals: Ti(NMe2)4 with NH3 is ten million times too slow, for no known reason, and Fe(CO)4 with H2, which changes spin, 20,000 times too fast. Its 20 activation energies are off by 7 kJ/mol (42%), which missed. In that order CCSD(T), which lacks that Ti case, is off by 6%, 16%, elevenfold, eightfold and 21%. Four more cases have no calculated rate. Nearly all the rates are of silanes and germanes, and none is of Mo, W, Ru, Rh or Ir, nor of an exchange between centres, a silylation, an addition to an oxo or a transfer of O.", "In 47 random cases with a rate, most of them small, a separate search from other random starts gave one over ten times higher in 1 (2%), by 300,000 times, and over ten times lower in 2.", "DFT refines only the potential's lowest saddle for a stage, unless that fails. "], "molecules": {"Ir(CH2CHCH2)(CO)2": {"spin": "singlet", "charges_e": ["Ir -0.00"], "dipole_D": 2.63, "symmetry_number": 1}, "SiH2Cl2": {"spin": "singlet", "reacting_bonds": ["Si–Cl 2.04 Å, order 1.18"], "charges_e": ["Si +0.35"], "dipole_D": 1.23, "symmetry_number": 2}, "Ir(CH2CHCH2)(SiH2Cl)Cl(CO)2": {"search": "This form is from a further search, which made its ligands change places. It's 7 kJ/mol under the first search's in ωB97M-V, from which the path was sought.", "spin": "singlet", "reacting_bonds": ["Ir–Si 2.35 Å, order 0.84", "Ir–Cl 2.46 Å, order 0.64"], "charges_e": ["Ir +0.13"], "dipole_D": 3.03, "symmetry_number": 1}}, "the_parted_bond_in_the_product": "Si–Cl 4.80 Å, order 0.12", "reaction_enthalpy_at_298_K_kJ_mol": {"ωB97M-V": -44.4, "PW6B95-D3(BJ)": -29.1, "PBE0-D3(BJ)": -38.7, "r²SCAN-D4": -31.9, "range": "15.3 kJ/mol, 42% of their mean size", "signs": "agree"}, "of_which_zero_point_kJ_mol": 7.3, "reaction_entropy_at_298_K_J_mol_K": -181.2, "ωB97M-V_reaction_free_energy_at_1_bar_kJ_mol": {"100 °C": 23.8, "200 °C": 42.6, "300 °C": 61.3, "400 °C": 79.9}, "paths": [{"whole_spin": "singlet", "tries": 176, "path": "The lowest found. A lower one may exist.", "stages": [{"saddle_between": "the reactants' complex and the product, by descents on the potential, whose saddle is like this one", "imaginary_mode_cm-1": "136i", "enthalpy_over_the_free_reactants_at_298_K_kJ_mol": {"ωB97M-V": 58.0, "PW6B95-D3(BJ)": 60.9, "PBE0-D3(BJ)": 55.0, "r²SCAN-D4": 55.9, "range": "5.9 kJ/mol, 10% of their mean size", "signs": "agree"}, "of_which_zero_point_kJ_mol": 4.2, "entropy_at_298_K_J_mol_K": -186.5, "parting": ["Si–Cl 2.18 Å, order 0.89"], "forming": ["Ir–Si 2.66 Å, order 0.42", "Ir–Cl 2.57 Å, order 0.28"], "charge_on_the_first_reactants_atoms_e": 0.12, "structure_Å": "Ir 0.00 0.00 0.00; C 1.15 0.89 -1.61; H 1.34 0.09 -2.33; H 2.02 1.52 -1.38; C -0.14 1.52 -1.59; H -0.24 2.54 -1.20; C -1.29 0.72 -1.74; H -2.27 1.16 -1.57; H -1.27 -0.15 -2.41; C -1.37 -0.61 1.20; O -2.19 -0.95 1.92; C 1.05 0.78 1.33; O 1.67 1.34 2.11; Cl 1.27 -2.24 2.38; Si 1.62 -2.09 0.33; H 2.03 -3.49 0.13; H 2.79 -1.27 -0.04; Cl 0.13 -2.24 -1.26"}]}], "rates": {"°C": [100, 200, 300, 400], "log10_rate_constant_cm3_per_molecule_and_s": {"ωB97M-V": [-24.3, -22.5, -21.2, -20.4], "PW6B95-D3(BJ)": [-24.7, -22.8, -21.5, -20.6], "PBE0-D3(BJ)": [-23.9, -22.1, -21.0, -20.1], "r²SCAN-D4": [-24.0, -22.2, -21.0, -20.2], "range": [0.8, 0.7, 0.5, 0.5]}, "ωB97M-V_log10_chance_per_collision": [-14.7, -12.9, -11.7, -10.9], "ωB97M-V_limited_at_300_°C_by": "a saddle", "ωB97M-V_tunnelling_factor_at_the_highest_saddle": [1.0, 1.0, 1.0, 1.0]}, "doubts": ["A single product has to lose its energy in collisions, so at a reactor's low pressure the rate can be far lower, or the product may fall apart in another way.", "Some of these results are doubtful; see the notes after them."], "notes_on_the_results": {"doubts": ["The product's values are for its lowest isomer, whose new ligands are 176° apart. The path may end in a higher isomer that has them side by side, and no way between the two was sought."]}, "run_times": ["search over shapes, conformers and spins, with the learned potential OrbMol-v2, 3 runs (5 to 18 atoms): 13 to 178 s each on 4 vCPUs (AMD EPYC, Intel Xeon).", "ωB97X-D3(BJ) relaxations and vibrations, and single points in four functionals, in PySCF (13 atoms): 795 s on 8 vCPUs (AMD EPYC).", "ωB97X-D3(BJ) relaxations and vibrations, and single points in four functionals, in PySCF (5 atoms): 66 s on 4 vCPUs (AMD EPYC).", "ωB97X-D3(BJ) relaxations and vibrations, and single points in four functionals, in PySCF, 2 runs (18 atoms): 2,372 to 2,639 s each on 16 vCPUs (AMD EPYC, Intel Xeon).", "search for a reaction's path, with the learned potential OrbMol-v2, 2 runs (18 atoms): 537 to 735 s each on 16 vCPUs (AMD EPYC).", "ωB97X-D3(BJ) saddle search and vibrations, and single points in four functionals, in PySCF (18 atoms): 1,321 s on 16 vCPUs (AMD EPYC).", "search for forms with the ligands in other places, with the learned potential OrbMol-v2 (18 atoms): 93 s on 4 vCPUs (AMD EPYC)."]}